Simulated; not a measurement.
{"property": "segregation of a dopant, solute or vacancy to a planar fault", "host": "InSb", "host_structure": "zinc-blende", "fault": "intrinsic stacking fault on (1 1 1)", "guest": "Zn on a site of In, at a charge of −1", "series": ["Guests on sites of In at the intrinsic stacking fault on (1 1 1) in zinc-blende InSb"], "definition": "A segregation energy is that of the cell with the guest at a site, less that with it at the reference, 8.1 Å from the fault's middle. A negative one means that the fault binds the guest. The cell has a uniform background of opposite charge, and no free carriers. The record is for this charge alone, which needn't be the stable one. The fault is polar: in r²SCAN an electron's potential energy steps by +0.004 eV across it, as the height rises towards the cation face. So a negative guest lies 0.004 eV higher anywhere above the fault, until free carriers screen the step. Its energies are shifted to count from the crystal on the other side, with the repeated cell's own field taken out. Every method takes r²SCAN's step, so they agree more than they otherwise would. ", "method": "r²SCAN in VASP 6.6.1, with plane waves and PAW, in a fixed periodic cell of 120 sites, in which the faults lie 19 Å apart and the guest 16.1 Å from its images. The learned potential PET-MAD, which knows no charge, relaxed 20 starts, with the guest or its neighbours pushed off each site. r²SCAN relaxed every atom, from each ideal site, shaken and without symmetry. It took the PAW files Sb_GW, In and Zn, and our own optimiser moved the atoms. Any Bader charges are critic2's, on VASP's grid, and any moments are within the PAW spheres. The plane waves had a cutoff of 350 eV, with Gaussian smearing of 0.01 eV, and energies are taken to zero width. The k-mesh was 2×2×1, shifted off Γ. Each final structure was run with and without spin, unless it had closed shells and a gap of over 0.4 eV, and the lower state kept. HSE06 and PBEsol repeated the main sites as single points on r²SCAN's structures, at 350 and 350 eV. The structures were scaled by 0.996 for PBEsol, which brings the pure host to that functional's own volume. HSE06 began from r²SCAN's spin, at the one k-point (¼, ¼, ¼) and with a coarser grid for the orbitals, and its energies add r²SCAN's change from those to its own mesh and grid. There is no spin–orbit coupling, and no vibration or temperature. Neighbours are listed out to 3.47 Å, or to 1.22 times the nearest one's distance if that is more. The clean fault's and the perfect crystal's values are from smaller cells, with their own meshes and cutoffs. VASP's warning BRMIX is harmless where it comes from starting a charged cell with neutral atoms' densities.", "known_errors": "No segregation energy has been checked against a measurement. Wider or longer cells moved ten guests' energies by 0.003 eV (3%) on average, and at most by 0.019. A search with about three times the starts, and harder shakes, changed one of 32 cases drawn at random by over 0.01 eV: an interstitial H, by 0.08. None of those guests had a lone pair. Any checks and tests that are quoted were made in another program, our DFT code, on like cells. On 33 cases in semiconductors, the two programs' segregation energies differed on average by 0.005 eV (2%) in r²SCAN and 0.004 (2%) in HSE06, and at most by 0.04 of 1.5 eV.", "segregation_energy_on_the_site_nearest_the_fault's_middle_eV": {"r2SCAN": 0.04, "HSE06": 0.031, "PBEsol": 0.04}, "agreement": "The methods agree on the sign. They span 0.009, or 24% of their mean size.", "lowest_site_near_the_fault": {"height_ang": 4.28, "segregation_energy_eV": {"r2SCAN": 0.017, "HSE06": 0.014, "PBEsol": 0.015}}, "sites": [{"height_ang": 0.48, "segregation_energy_eV": {"r2SCAN": 0.04, "HSE06": 0.031, "PBEsol": 0.04}, "r2SCAN": {"without_the_guest": {"stacking": "hexagonal", "neighbours_ang": "3 Sb at 2.844, 1 Sb at 2.854"}, "neighbours_ang": "3 Sb at 2.670, 1 Sb at 2.683", "move_off_the_site_ang": 0.01, "bader_charge_e": 0.4, "gap_on_a_mesh_that_misses_the_band_edges_eV": 1.19}}, {"height_ang": -3.33, "segregation_energy_eV": {"r2SCAN": 0.022, "HSE06": 0.013, "PBEsol": 0.022}, "r2SCAN": {"without_the_guest": {"stacking": "hexagonal", "neighbours_ang": "3 Sb at 2.843, 1 Sb at 2.855"}, "neighbours_ang": "3 Sb at 2.668, 1 Sb at 2.690", "move_off_the_site_ang": 0.01, "bader_charge_e": 0.4, "gap_on_a_mesh_that_misses_the_band_edges_eV": 1.2}}, {"height_ang": 4.28, "segregation_energy_eV": {"r2SCAN": 0.017, "HSE06": 0.014, "PBEsol": 0.015}, "r2SCAN": {"without_the_guest": {"stacking": "cubic", "neighbours_ang": "4 Sb at 2.843"}, "neighbours_ang": "3 Sb at 2.668, 1 Sb at 2.671", "move_off_the_site_ang": 0.01, "bader_charge_e": 0.3, "gap_on_a_mesh_that_misses_the_band_edges_eV": 1.21}}, {"height_ang": -7.12, "segregation_energy_eV": {"r2SCAN": 0.001}, "r2SCAN": {"without_the_guest": {"stacking": "cubic", "neighbours_ang": "4 Sb at 2.842"}, "neighbours_ang": "4 Sb at 2.668", "move_off_the_site_ang": 0.01, "bader_charge_e": 0.3, "gap_on_a_mesh_that_misses_the_band_edges_eV": 1.23}}, {"height_ang": 8.07, "role": "the reference", "stands_at_eV": 0.004, "r2SCAN": {"without_the_guest": {"stacking": "cubic", "neighbours_ang": "4 Sb at 2.842"}, "neighbours_ang": "2 Sb at 2.664, 2 Sb at 2.668", "move_off_the_site_ang": 0.01, "bader_charge_e": 0.3, "gap_on_a_mesh_that_misses_the_band_edges_eV": 1.23}}], "clean_fault_r2SCAN": {"energy_mJ_per_m2": 34.8, "expansion_along_the_normal_ang": 0.02, "volume_for_each_site_ang3": 35.42}, "perfect_crystal_r2SCAN": {"space_group": "F-43m (216)", "unstrained_cell_to_which_the_indices_refer": {"a_ang": 6.566, "b_ang": 6.566, "c_ang": 6.566, "alpha": 90.0, "beta": 90.0, "gamma": 90.0}, "bulk_modulus_at_fixed_shape_and_sites_GPa": 43, "unstrained_gap_on_its_own_denser_mesh_eV": 0.0}, "structures_r2SCAN": {"about": "The atoms are those nearest the guest, in Å from it, with z along the fault's normal.", "cell_ang": [[13.928, -8.041, 0.0], [0.0, 16.083, 0.0], [0.0, 0.0, 18.974]], "at_a_height_of_0.48_ang": ["Zn 0.000 0.000 0.000", "Sb -2.175 -1.261 -0.893", "Sb 0.007 2.515 -0.893", "Sb 2.183 -1.257 -0.892", "Sb 0.008 -0.001 2.683", "In -4.577 -0.030 -0.021", "In -2.260 3.981 -0.021", "In -2.309 -3.957 -0.021", "In 2.274 3.980 -0.021", "In -2.301 -1.334 -3.734", "In 2.322 -3.954 -0.022", "In -2.257 -1.309 3.773", "In 0.008 2.664 -3.734", "In 4.587 -0.030 -0.022", "In 0.009 2.616 3.772", "In 2.316 -1.334 -3.732", "In 2.275 -1.309 3.772", "Sb 0.007 -0.002 -4.747"], "at_the_reference": ["Zn 0.000 0.000 0.000", "Sb -2.179 1.253 -0.878", "Sb 2.185 1.251 -0.876", "Sb 0.006 -0.008 2.668", "Sb 0.005 -2.522 -0.875", "In -2.309 1.328 -3.708", "In 2.322 1.328 -3.706", "In 0.006 -2.682 -3.705", "In 0.006 2.607 3.759", "In -2.312 3.949 -0.012", "In -2.259 -1.316 3.758", "In -4.579 0.020 -0.012", "In 2.323 3.947 -0.013", "In 2.271 -1.316 3.757", "In -2.259 -3.992 -0.013", "In 4.588 0.020 -0.013", "In 2.271 -3.991 -0.013"]}, "run_times": ["r²SCAN relaxation of the perfect crystal, in VASP (2 atoms): 174 s on 16 vCPUs (AMD EPYC).", "r²SCAN relaxation of a fault, with single points of it and of the perfect crystal, in VASP, 2 runs (10 to 28 atoms): 151 to 492 s each on 32 vCPUs (Intel Xeon).", "a search of a guest's sites and forms on the learned potential PET-MAD (120 atoms): 52 s on 16 vCPUs (Intel Xeon).", "r²SCAN runs of the wide cell without a guest, in VASP, 2 runs (120 atoms): 483 to 1,441 s each on 32 vCPUs (AMD EPYC).", "r²SCAN relaxation and single point of a guest at one site, in VASP, 5 runs (120 atoms): 1,483 to 2,264 s each on 32 vCPUs (AMD EPYC, Intel Xeon).", "HSE06 single points on r²SCAN's structures, in VASP, 4 runs (120 atoms): 1,096 to 1,339 s each on 32 vCPUs (AMD EPYC).", "PBEsol search for the perfect crystal's volume, in VASP (2 atoms): 21 s on 16 vCPUs (Intel Xeon).", "PBEsol single points on r²SCAN's structures, in VASP, 4 runs (120 atoms): 184 to 230 s each on 32 vCPUs (AMD EPYC)."]}